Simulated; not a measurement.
{"formula": "FrRb2Ga9", "space_group": "I-4m2", "property": "band gap", "method": {"name": "HSE06, without phonons or spin–orbit coupling, but for the values that name the coupling", "program": "dft", "known_error": "In our tests on 27 semiconductors to which it gave under 1 eV, HSE06 missed the measured gap by 0.2 eV on average."}, "notes": ["HSE06's band edges were sought on its k-mesh, at points where the ground state's bands lie at or near their edges, and where its own levels pointed to a narrower gap. So a place that symmetry doesn't fix is usually taken from those bands, and is only rough.", "The change that spin–orbit coupling makes to the gap is from HSE06 made self-consistent with it.", "Coordinates of k are in the reciprocal axes of the conventional cell.", "The remaining notes are on the crystal's structure and ground state.", "Nearly all the compounds of Fr from which the hull is built are copies of like elements' compounds, so a missing competing phase is likelier than usual."], "values": {"band_gap_eV": 0.47, "gap_type": "indirect", "valence_top_at": "near k = (0.38, 0.1, 1)", "conduction_bottom_at": "zone-boundary point k = (0.5, 0.5, 0)", "least_direct_gap_eV": 0.74, "least_direct_gap_at": "near k = (0.4, 0.4, 0)", "band_gap_with_spin_orbit_eV": 0.46, "least_direct_gap_with_spin_orbit_eV": 0.73}, "structure": {"cell": {"a": 6.322, "c": 15.276}, "sites": [["Fr", "2a", 0, 0, 0], ["Rb", "4f", 0, 0.5, 0.1293], ["Ga", "2b", 0, 0, 0.5], ["Ga", "8i", 0.2076, 0, 0.2255], ["Ga", "8i", 0.3062, 0, 0.3896]], "relaxed_in": "r²SCAN", "starting_structure": "a guess, made by putting other elements into another crystal's structure, with its cell estimated from like compounds, by learned potentials and a fit to DFT's volumes"}, "ground_state": {"method": "r²SCAN", "program": "dft", "energy_above_hull_meV_per_atom": 6, "band_gap_eV": 0.36, "band_gap_with_spin_orbit_eV": 0.35, "magnetic_order": "none"}, "run_times": {"this_property": ["HSE06 single point with band energies (12 atoms, 75 k-points, bands at 9 k-points): 53 s on 32 vCPUs (Intel Xeon).", "HSE06 single point with band energies (12 atoms, 16 k-points, bands at 2 k-points): 19 s on 16 vCPUs (Intel Xeon).", "HSE06+SOC single point with band energies (12 atoms, 16 k-points, bands at 2 k-points): 4.9 min on 32 vCPUs (Intel Xeon).", "Together these used 3.2 vCPU-hours."]}}